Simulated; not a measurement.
{"title": "W dissolved in Ta₄N₅", "series": ["Guests in Ta₄N₅, between the sites", "Guests in Ta₄N₅, on the Ta site", "W in conducting nitrides, between the sites", "W in conducting nitrides, on a metal's site"], "method": "Plane-wave PAW DFT in our DFT code, in a neutral periodic cell of the ideal crystal, of fixed size, at 0 K, with no zero-point energy or spin–orbit coupling. The learned potentials PET-MAD-S 1.6 and PET-OMat-S 1.0 proposed starting structures, and give none of the values. r²SCAN relaxed them with quicker settings: a 2×2×2 k-mesh, a smearing of 0.2 eV, coarser grids, larger cores for a host's late metals, and plane waves that fade out around 390 eV. r²SCAN's energies are single points at those structures, on a 5×5×5 mesh (interpolated from a coarser one) with that cutoff at 510 eV and a search for lower electronic and magnetic states, and are extrapolated from a smearing of 0.1 eV to none. PBEsol, RPBE and optB86b-vdW gave single points on the coarse mesh, with spin only where r²SCAN has moments and with those structures stretched to each one's own lattice, and take r²SCAN's correction for the mesh. Tantalum has 13 valence electrons.", "definitions": "A solution energy is that of putting one guest atom in the crystal, and is positive where that costs energy. The guest comes from body-centred cubic W. A removed host atom goes to a reservoir at either of two limits. Each is where the host meets that pure element (body-centred cubic Ta; N₂ gas) or, if that comes first, where the other element's vacancies cost nothing. Each method has its own limits, which are named as in r²SCAN. These are outer bounds, which ignore antisites, the host's other compounds and any that the guest would form. A relaxation volume is by how much the defect would swell the crystal at a fixed shape (which the bulk modulus also assumes), from the cell's pressure. The strain energy is roughly what that swelling would take off the solution energy, and hasn't been taken off. A route's highest saddle includes the making of any vacancy, and so is its activation energy in equilibrium, along its easiest direction. Routes and sites that aren't listed aren't compared, and may be lower.", "known_errors": "These solution energies haven't been checked against measurements. Interstitials' barriers in compounds haven't been checked against measurements. In tests, a final mesh 1.6 times as dense moved 9 solution energies by 0.03 eV on average (0.9% of their size, and 0.06 eV at most). Cells of twice the size moved 15 solution energies by 0.05 eV on average (1.4% of their size, and 0.19 eV at most). VASP in our DFT code's place moved 9 solution energies by 0.01 eV on average (0.3% of their size, and 0.03 eV at most).", "host": {"name": "Ta₄N₅", "structure": "rock salt with ordered vacancies on a fifth of the metal sites", "space_group": "I4/m (87)", "r²SCAN lattice constants, Å": [6.864, 6.864, 4.267], "r²SCAN bulk modulus, GPa": 311, "supercell": "135 sites, at least 12.6 Å from their images", "formation energy, eV per atom": {"r²SCAN": -1.26, "PBEsol": -1.26, "RPBE": -0.89, "optB86b-vdW": -1.26}, "r²SCAN mean Bader charges, e": {"Ta": 2.19, "N": -1.75}, "r²SCAN chemical potentials, in eV from the pure elements'": {"Ta-rich": {"Ta": 0.0, "N": -2.27}, "N-rich (where Ta vacancies cost nothing)": {"Ta": -1.96, "N": -0.7}}}, "sites": {"on the Ta site": {"solution energy, eV": {"against pure Ta": {"r²SCAN": 2.21, "PBEsol": 2.11, "RPBE": 2.09, "optB86b-vdW": 2.11}, "Ta-rich": {"r²SCAN": 2.21, "PBEsol": 2.11, "RPBE": 2.09, "optB86b-vdW": 2.11}, "N-rich (where Ta vacancies cost nothing)": {"r²SCAN": 0.25, "PBEsol": -0.73, "RPBE": 0.32, "optB86b-vdW": -0.45}}, "agreement": "r²SCAN, PBEsol, RPBE and optB86b-vdW put its value against pure Ta from 2.09 to 2.21 eV, a spread of 5% of r²SCAN's value.", "in r²SCAN": {"guest's nearest atoms' distances, Å": {"N": [2.08, 2.16, 2.17, 2.17, 2.22, 2.23]}, "guest's Bader charge, e": 1.72, "guest's Bader volume, Å³": 11.7, "guest's moment, μB": 0.0, "relaxation volume, Å³": -1.0, "those distances in the perfect crystal, Å": {"N": [2.07, 2.14, 2.14, 2.17, 2.2, 2.21]}, "guest's distance from the site, Å": 0.08, "largest move of a host atom, Å": 0.1, "strain energy of the fixed cell, eV": 0.0, "atoms around the guest (x y z from it, Å)": "N 0.83 1.90 0.00; N 0.16 -0.22 2.14; N 0.16 -0.22 -2.15; N -2.10 0.55 0.00; N 2.02 -0.90 -0.01; N -0.53 -2.17 0.00; Ta -1.14 2.52 0.00; Ta -1.91 0.40 2.07; Ta -1.91 0.40 -2.08; Ta 2.75 1.10 0.01; Ta -0.70 -2.25 2.09; Ta -0.70 -2.25 -2.09; Ta 2.27 -0.84 2.13; Ta 2.26 -0.84 -2.15; Ta 1.49 -3.04 0.00"}}, "added, as an interstitial": {"solution energy, eV": {"r²SCAN": 2.94, "PBEsol": 2.33, "RPBE": 2.99, "optB86b-vdW": 2.44}, "agreement": "r²SCAN, PBEsol, RPBE and optB86b-vdW put it from 2.33 to 2.99 eV, a spread of 22% of r²SCAN's value.", "in r²SCAN": {"form": "The guest lies off the sites, 1.9 Å from the nearest.", "guest's nearest atoms' distances, Å": {"N": [2.17, 2.17, 2.17, 2.17, 2.23, 2.27]}, "guest's Bader charge, e": 1.44, "guest's Bader volume, Å³": 11.9, "guest's moment, μB": 0.26, "relaxation volume, Å³": 6.3, "atoms around the guest (x y z from it, Å)": "N -0.61 -2.07 0.24; N 2.07 -0.61 0.23; N -2.07 0.61 0.24; N 0.61 2.07 0.23; N 0.00 0.00 -2.23; N 0.00 0.00 2.27; Ta 0.75 1.93 -1.96; Ta 1.93 -0.75 -1.96; Ta -1.93 0.75 -1.96; Ta -0.75 -1.93 -1.96; Ta 1.56 -2.80 0.24; Ta 2.80 1.56 0.24; Ta -2.80 -1.56 0.24; Ta -1.56 2.80 0.24; Ta 1.98 -0.76 2.45; Ta 0.76 1.98 2.45; Ta -0.76 -1.98 2.45; Ta -1.98 0.76 2.45", "strain energy of the fixed cell, eV": 0.03}}}, "compared": {"Ta-rich": {"lowest of these sites": {"r²SCAN": "Ta site", "PBEsol": "Ta site", "RPBE": "Ta site", "optB86b-vdW": "Ta site"}, "each route's highest saddle over the guest on its lowest site, eV": {"as an interstitial": {"r²SCAN": 5.45, "PBEsol": 5.49, "RPBE": 5.5, "optB86b-vdW": 5.36}}}, "N-rich (where Ta vacancies cost nothing)": {"lowest of these sites": {"r²SCAN": "Ta site", "PBEsol": "Ta site", "RPBE": "Ta site", "optB86b-vdW": "Ta site"}, "each route's highest saddle over the guest on its lowest site, eV": {"as an interstitial": {"r²SCAN": 7.41, "PBEsol": 8.33, "RPBE": 7.27, "optB86b-vdW": 7.92}}}}, "run_times": ["r²SCAN relaxation of the perfect supercell, in our DFT code (135 atoms): 188 s on 16 vCPUs (AMD EPYC).", "r²SCAN single points at the full cutoff, on the fine mesh with a search for lower electronic states, and on the coarse mesh, in our DFT code, 8 runs (135 to 136 atoms): 647 to 1,784 s each on 16 vCPUs (AMD EPYC, AMD EPYC 9755, Intel Xeon).", "single points in PBEsol, RPBE, optB86b-vdW, in our DFT code, 3 runs (135 to 136 atoms): 196 to 2,674 s each on 8 vCPUs (AMD EPYC, AMD EPYC 9755, Intel Xeon).", "relaxations of a reference crystal or molecule in each functional, in our DFT code, 8 runs (1 to 9 atoms): 5 to 170 s each on 8 vCPUs (AMD EPYC).", "a search for single sites' forms with the learned potential PET-MAD-S 1.6, which only proposes structures (135 atoms): 114 s on 4 vCPUs (AMD EPYC).", "r²SCAN relaxations of one site, in our DFT code (135 atoms): 453 s on 8 vCPUs (AMD EPYC).", "a search for forms and paths with the learned potential PET-MAD-S 1.6, which only proposes structures (136 atoms): 3,349 s on 8 vCPUs (AMD EPYC).", "a stretch of the search for the lowest path, which is many r²SCAN relaxations and elastic bands, in our DFT code, 24 runs (136 atoms): 3 to 9,636 s each on 16 vCPUs (AMD EPYC, Intel Xeon).", "a search for forms and paths with the learned potential PET-OMat-S 1.0, which only proposes structures (136 atoms): 3,902 s on 8 vCPUs (AMD EPYC).", "single points in HSE06, in our DFT code (136 atoms): 110 s on one H100."]}